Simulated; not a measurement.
{"formula": "GdY3S6", "space_group": "P2_1/m", "property": "magnetic ground state among collinear orders", "method": {"name": "r²SCAN", "program": "dft", "known_error": "On compounds whose moments are Gd's in our tests, it told rightly whether a magnet has a net moment or is an antiferromagnet in 74 of 88, and gave a net moment to 14 of the 68 antiferromagnets. Its competing phases and elements may have used any of our builds. Put on one zero, their energies agreed within 0.13 meV per atom in nine of ten, but about one magnetic run in fifty ended in another state."}, "notes": ["The moments are spins alone, and a site's is that within a sphere whose radius is about 0.4 of its atom's shortest bond.", "A label such as S1 counts that element's sites, in the structure's order.", "The gap in r²SCAN is typically 20 to 30% too narrow, by our tests."], "caution": "Some of these results are doubtful; see the notes after them.", "structure": {"cell": {"a": 11.037, "b": 3.96, "c": 11.304, "beta": 108.68}, "sites": [["Gd", "2e", 0.0455, 0.25, 0.1911], ["Y", "2e", 0.1611, 0.25, 0.5845], ["Y", "2e", 0.4348, 0.25, 0.3317], ["Y", "2e", 0.682, 0.25, 0.0031], ["S", "2e", 0.112, 0.25, 0.9622], ["S", "2e", 0.3975, 0.25, 0.5623], ["S", "2e", 0.4771, 0.25, 0.1124], ["S", "2e", 0.7428, 0.25, 0.7756], ["S", "2e", 0.8081, 0.25, 0.2509], ["S", "2e", 0.9183, 0.25, 0.5972]], "relaxed_in": "r²SCAN", "starting_structure": "a guess, made by putting other elements into another crystal's structure, and relaxing or resizing it with learned potentials"}, "values": {"magnetic_order": "ferromagnetic", "kind_of_order_is_decided_in_this_method": false, "net_moment_μB_per_formula_unit": 7.0, "magnetisation_T": 0.35, "site_moments_μB": {"Gd": 6.99, "S1": -0.03}, "list_of_orders": [{"order": "spins opposed in none of the Gd–Gd pairs at 3.96 Å, none at 4.56 Å, none at 7.63 Å and all at 10.41 Å", "energy_meV_per_magnetic_atom": 0.0}, {"order": "parallel spins", "energy_meV_per_magnetic_atom": 0}, {"order": "spins opposed in none of the Gd–Gd pairs at 3.96 Å, none at 4.56 Å, all at 7.63 Å and none at 10.41 Å", "energy_meV_per_magnetic_atom": 0.0}, {"order": "spins opposed in none of the Gd–Gd pairs at 3.96 Å, none at 4.56 Å, all at 7.63 Å and all at 10.41 Å", "energy_meV_per_magnetic_atom": 0.0}, {"order": "spins opposed in all of the Gd–Gd pairs at 3.96 Å, half at 4.56 Å, half at 7.63 Å and half at 10.41 Å", "energy_meV_per_magnetic_atom": 0.5}]}, "ground_state": {"method": "r²SCAN", "program": "dft", "energy_above_hull_meV_per_atom": 3}, "notes_on_the_results": {"notes": ["By their coarse meshes of k-points, the list's energies can be several meV off.", "The lowest orders that were compared lie within 1 meV per magnetic atom of each other, so in this method the crystal would order only below about 10 K, if at all, unless other pairs of spins couple more strongly.", "The magnetic order is undecided, since the lowest states are too close to rank with confidence. One of them has opposed spins and no net moment, and the values are for another.", "This is the lowest state found from nine collinear starts. The list's distances and energies, per Gd, are from rougher runs with fewer k-points, on the structure relaxed from parallel spins. With the full k-points, and relaxed only where that promised a gain, the best other state lies within 0.1 meV per Gd of it. In the rougher runs, an opposed order at +0.5 meV per Gd has a gap in r²SCAN that is 0.09 eV wider than parallel spins'. The list leaves out further states, from +0.3 up."]}}